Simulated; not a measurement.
{"material": "a (111) superlattice of perovskite BaTiO₃ and CaTiO₃, with 3 and 1 planes of cations in turn, stress-free", "wanted": "its energy against competing phases", "series": ["a (111) superlattice of perovskite BaTiO₃ and CaTiO₃, stress-free: the number of planes of each changes", "a (111) superlattice of perovskite BaTiO₃ and another oxide, with 3 and 1 planes of cations in turn, stress-free: that oxide changes"], "method": "Plane-wave PAW DFT in VASP 6.6.1 (a patched build, r10), at 0 K and without spin, in a neutral periodic cell, Ba₆Ca₂Ti₈O₂₄. It has a cutoff of 600 eV, mostly the GW potentials, a correction for Pulay stress, and 8 k-points, moved a quarter of a step off Γ. The learned potential PET-MAD searched for distortions from 34 shaken starts, and PBEsol relaxed its lowest minimum. Each functional relaxed the atoms and the lattice itself, and went on downhill wherever a vibration at Γ was unstable, alone or with a strain, whose stiffness was taken from the learned potential. So only distortions with this cell's period were tried. Each other phase has its own search and relaxations, in a cell and on a k-mesh of its own. HSE06's energies are for the r²SCAN+rVV10 structures, as PBEsol's on a fine k-mesh plus the hybrid's change from it on a coarse one.", "definitions": "A formula unit is that of the undoped host, BaTiO₃, with its share of any added or missing atoms. Energies have no zero-point or thermal part, and no surfaces. A cell's framework is the bonds of the cations on Ti's sites, up to 1.3 times each one's mean length. The cell counts as its phase while it keeps most of the ideal framework's bonds, gains few others, and keeps roughly its shape, so it may be tilted, distorted, or rebuilt around a dopant. Coordinations are Hoppe's effective ones. Other compounds of these elements, which weren't tried, may lie lower.", "known_errors": ["These energies have no check against measurements for such oxides.", "No superlattice has a check against measurements.", "In four cases, finer k-meshes moved these energies by up to 1.5 meV per formula unit (6% of that difference), and HSE06's by up to 4 meV (1% of that one).", "The learned potential slightly favours polar forms. Of the first 135 cells that were searched again from another seed, two ended lower, by 1 and 4 meV per formula unit. "], "a_formula_unit_could_split_into": {"perovskite BaTiO₃": 0.75, "perovskite CaTiO₃": 0.25}, "its energy over the compounds into which it could split, in meV per formula unit": {"r²SCAN+rVV10": 128.6, "PBEsol": 109.5, "LDA": 128.6, "HSE06": 108.7, "methods_agree_on_the_sign": "yes"}, "each_phase_in_r²SCAN+rVV10": {"perovskite": {"space_group": "P1", "a_b_c_A": [3.93, 3.937, 4.053], "volume_per_formula_unit_A3": 62.71, "mean_bond_A_and_coordination": {"Ba": [2.812, 11.8], "Ca": [2.585, 7.8], "Ti": [1.947, 5.3]}, "framework's_bonds": {"ideal": 48, "lost": 0, "new": 0}, "largest_shift_from_an_ideal_site_A": 0.46, "HSE06_gap_eV": 3.5}, "perovskite BaTiO₃": {"space_group": "R3m", "a_b_c_A": [4.005, 4.005, 4.007], "volume_per_formula_unit_A3": 64.27, "mean_bond_A_and_coordination": {"Ba": [2.829, 11.9], "Ti": [1.952, 5.1]}, "framework's_bonds": {"ideal": 24, "lost": 0, "new": 0}, "largest_shift_from_an_ideal_site_A": 0.19, "HSE06_gap_eV": 3.87}, "perovskite CaTiO₃": {"space_group": "Pnma", "a_b_c_A": [3.813, 3.813, 3.802], "volume_per_formula_unit_A3": 55.25, "mean_bond_A_and_coordination": {"Ca": [2.462, 7.7], "Ti": [1.953, 6.0]}, "framework's_bonds": {"ideal": 24, "lost": 0, "new": 0}, "largest_shift_from_an_ideal_site_A": 0.44, "HSE06_gap_eV": 3.97}}, "run_times": ["a search with the learned potential PET-MAD, 3 runs (20 to 40 atoms): 81 to 304 s each on 16 vCPUs (AMD EPYC).", "PBEsol relaxation in VASP, 2 runs (40 atoms): 539 to 1,077 s each on 32 vCPUs (AMD EPYC).", "PBEsol forces on displaced atoms in VASP, 7 runs (40 atoms): 1,504 to 2,645 s each on 32 vCPUs (AMD EPYC, Intel Xeon).", "r²SCAN+rVV10 relaxation in VASP (40 atoms): 1,284 s on 32 vCPUs (AMD EPYC).", "PBEsol permittivity and Born charges by perturbation theory in VASP, 2 runs (40 atoms): 3,272 to 3,334 s each on 32 vCPUs (AMD EPYC, Intel Xeon).", "r²SCAN+rVV10 forces on displaced atoms in VASP, 7 runs (40 atoms): 1,089 to 1,671 s each on 32 vCPUs (AMD EPYC, Intel Xeon).", "r²SCAN+rVV10 relaxation under constant forces in VASP, 5 runs (40 atoms): 1,096 to 2,635 s each on 32 vCPUs (AMD EPYC, Intel Xeon).", "r²SCAN+rVV10 levels on a fine mesh in VASP (40 atoms): 964 s on 32 vCPUs (AMD EPYC).", "PBEsol relaxation under constant forces in VASP, 2 runs (40 atoms): 598 to 876 s each on 32 vCPUs (AMD EPYC, Intel Xeon).", "PBEsol levels on a fine mesh in VASP, 2 runs (40 atoms): 519 to 551 s each on 32 vCPUs (Intel Xeon).", "LDA relaxation in VASP (40 atoms): 517 s on 32 vCPUs (AMD EPYC).", "LDA forces on displaced atoms in VASP, 3 runs (40 atoms): 346 to 1,245 s each on 32 vCPUs (AMD EPYC, Intel Xeon).", "LDA permittivity and Born charges by perturbation theory in VASP (40 atoms): 3,236 s on 32 vCPUs (Intel Xeon).", "LDA relaxation under constant forces in VASP, 2 runs (40 atoms): 563 to 799 s each on 32 vCPUs (AMD EPYC, Intel Xeon).", "LDA levels on a fine mesh in VASP (40 atoms): 384 s on 32 vCPUs (AMD EPYC).", "HSE06 single point in VASP, 3 runs (20 to 40 atoms): 410 to 1,340 s each on 32 vCPUs (AMD EPYC, Intel Xeon).", "dielectric-dependent hybrid single point in VASP (40 atoms): 1,084 s on 32 vCPUs (AMD EPYC).", "PBEsol relaxation in VASP, 6 runs (20 atoms): 103 to 265 s each on 16 vCPUs (AMD EPYC, Intel Xeon).", "PBEsol forces on displaced atoms in VASP, 4 runs (20 atoms): 582 to 845 s each on 16 vCPUs (AMD EPYC).", "r²SCAN+rVV10 relaxation in VASP, 2 runs (20 atoms): 628 to 630 s each on 16 vCPUs (AMD EPYC).", "PBEsol permittivity and Born charges by perturbation theory in VASP, 2 runs (20 atoms): 872 to 1,120 s each on 16 vCPUs (AMD EPYC, Intel Xeon).", "r²SCAN+rVV10 forces on displaced atoms in VASP, 5 runs (20 atoms): 498 to 1,066 s each on 16 vCPUs (AMD EPYC, Intel Xeon).", "LDA relaxation in VASP, 2 runs (20 atoms): 141 to 174 s each on 16 vCPUs (AMD EPYC, Intel Xeon).", "LDA forces on displaced atoms in VASP, 3 runs (20 atoms): 151 to 623 s each on 16 vCPUs (AMD EPYC).", "PBEsol levels on a fine mesh in VASP, 2 runs (20 atoms): 107 to 291 s each on 16 vCPUs (AMD EPYC, Intel Xeon)."]}